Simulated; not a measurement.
{"series": "Ordered monolayers: R = butyl; bare monoclinic ZrO₂(-111); 4.51 molecules per nm²", "what_changes": "the head", "about": "These values are gathered from the members' own records, and the series may have further members that aren't given here. A pair of members is compared in the methods that have both. The methods disagree on it if two put it in opposite orders, each by more than any stated margin, and it's otherwise too close to tell if one is within that margin. Signs are counted likewise. A percentage is null where the mean size is within the margin. Agreement between methods doesn't show that they're right.", "quantities": [{"quantity": "the energy of the equation, per molecule, in eV", "methods_and_checks": ["Plane-wave PAW DFT in VASP 6.6.1, at 0 K with no vibrations. rev-vdW-DF2 relaxed the structures, and r²SCAN+rVV10, optB88-vdW and BEEF-vdW are single points on those. These calculations missed our marks against measured monolayers, as their changes of work function are off by 69 to 87%, mostly too negative, and their energies are unchecked. A second, harder search of 55 random layers found a packing over 0.1 eV lower for 3 of them, by up to 0.3 eV (16%). It moved their changes of work function, which depend strongly on the packing, by about 0.14 eV (12%) on average, and by up to 1.6 eV."], "members": [{"member": "R–COOH → RCOO* + H*", "rev-vdW-DF2": -2.15, "r²SCAN+rVV10": -2.35, "optB88-vdW": -2.4, "BEEF-vdW": -1.7}, {"member": "R–NH₂ → RNH₂*", "rev-vdW-DF2": -1.3, "r²SCAN+rVV10": -1.4, "optB88-vdW": -1.48, "BEEF-vdW": -0.92}, {"member": "R–OH → RO* + H*", "note": "Protons moved as it relaxed. In each cell the molecules have given 1 to the face, where by the equation they give 2. The values are of the relaxed structure.", "rev-vdW-DF2": -1.53, "r²SCAN+rVV10": -1.67, "optB88-vdW": -1.7, "BEEF-vdW": -1.14}, {"member": "R–PO(OH)₂ → RPO₃H* + H*", "note": "A proton has passed between the cell's heads, which hold 0 and 2 acidic H, so the equation gives only their average form.", "rev-vdW-DF2": -2.85, "r²SCAN+rVV10": -3.12, "optB88-vdW": -3.1, "BEEF-vdW": -2.19}, {"member": "R–SH → RS* + H*", "note": "Protons moved as it relaxed. In each cell the molecules have given 1 to the face, where by the equation they give 2. The values are of the relaxed structure.", "rev-vdW-DF2": -1.35, "r²SCAN+rVV10": -1.49, "optB88-vdW": -1.52, "BEEF-vdW": -0.9}, {"member": "R–SO₃H → RSO₃* + H*", "rev-vdW-DF2": -2.48, "r²SCAN+rVV10": -2.79, "optB88-vdW": -2.74, "BEEF-vdW": -1.97}], "agreement": {"margin": 0.1, "all methods": {"on_each_member's_sign": {"agree": 6, "disagree": 0}, "on_each_pair's_order": {"agree": 14, "disagree": 0, "too_close_to_tell": 1}}, "r²SCAN+rVV10 against rev-vdW-DF2": {"on_each_member's_sign": {"agree": 6, "disagree": 0}, "on_each_pair's_order": {"agree": 14, "disagree": 0, "too_close_to_tell": 1}, "mean_difference": -0.193, "mean_absolute_difference_as_percent_of_the_mean_size": 9.9, "mean_absolute_difference_in_changes_between_members_as_percent_of_their_mean_size": 12.8}, "optB88-vdW against rev-vdW-DF2": {"on_each_member's_sign": {"agree": 6, "disagree": 0}, "on_each_pair's_order": {"agree": 14, "disagree": 0, "too_close_to_tell": 1}, "mean_difference": -0.213, "mean_absolute_difference_as_percent_of_the_mean_size": 11.0, "mean_absolute_difference_in_changes_between_members_as_percent_of_their_mean_size": 6.5}, "BEEF-vdW against rev-vdW-DF2": {"on_each_member's_sign": {"agree": 6, "disagree": 0}, "on_each_pair's_order": {"agree": 14, "disagree": 0, "too_close_to_tell": 1}, "mean_difference": 0.473, "mean_absolute_difference_as_percent_of_the_mean_size": 24.4, "mean_absolute_difference_in_changes_between_members_as_percent_of_their_mean_size": 15.0}}}, {"quantity": "the change of work function, in eV", "methods_and_checks": ["Plane-wave PAW DFT in VASP 6.6.1, at 0 K with no vibrations. rev-vdW-DF2 relaxed the structures, and r²SCAN+rVV10, optB88-vdW and BEEF-vdW are single points on those. These calculations missed our marks against measured monolayers, as their changes of work function are off by 69 to 87%, mostly too negative, and their energies are unchecked. A second, harder search of 55 random layers found a packing over 0.1 eV lower for 3 of them, by up to 0.3 eV (16%). It moved their changes of work function, which depend strongly on the packing, by about 0.14 eV (12%) on average, and by up to 1.6 eV."], "members": [{"member": "R–COOH → RCOO* + H*", "rev-vdW-DF2": -1.4, "r²SCAN+rVV10": -1.38, "optB88-vdW": -1.39, "BEEF-vdW": -1.28}, {"member": "R–NH₂ → RNH₂*", "rev-vdW-DF2": -2.51, "r²SCAN+rVV10": -2.51, "optB88-vdW": -2.52, "BEEF-vdW": -2.47}, {"member": "R–OH → RO* + H*", "note": "Protons moved as it relaxed. In each cell the molecules have given 1 to the face, where by the equation they give 2. The values are of the relaxed structure.", "rev-vdW-DF2": -1.47, "r²SCAN+rVV10": -1.43, "optB88-vdW": -1.47, "BEEF-vdW": -1.39}, {"member": "R–PO(OH)₂ → RPO₃H* + H*", "note": "A proton has passed between the cell's heads, which hold 0 and 2 acidic H, so the equation gives only their average form.", "rev-vdW-DF2": -1.2, "r²SCAN+rVV10": -1.14, "optB88-vdW": -1.19, "BEEF-vdW": -1.08}, {"member": "R–SH → RS* + H*", "note": "Protons moved as it relaxed. In each cell the molecules have given 1 to the face, where by the equation they give 2. The values are of the relaxed structure.", "rev-vdW-DF2": -1.39, "r²SCAN+rVV10": -1.38, "optB88-vdW": -1.38, "BEEF-vdW": -1.32}, {"member": "R–SO₃H → RSO₃* + H*", "rev-vdW-DF2": -0.87, "r²SCAN+rVV10": -0.79, "optB88-vdW": -0.87, "BEEF-vdW": -0.72}], "agreement": {"margin": 0.3, "all methods": {"on_each_member's_sign": {"agree": 6, "disagree": 0}, "on_each_pair's_order": {"agree": 9, "disagree": 0, "too_close_to_tell": 6}}, "r²SCAN+rVV10 against rev-vdW-DF2": {"on_each_member's_sign": {"agree": 6, "disagree": 0}, "on_each_pair's_order": {"agree": 9, "disagree": 0, "too_close_to_tell": 6}, "mean_difference": 0.035, "mean_absolute_difference_as_percent_of_the_mean_size": 2.4, "mean_absolute_difference_in_changes_between_members_as_percent_of_their_mean_size": 6.3}, "optB88-vdW against rev-vdW-DF2": {"on_each_member's_sign": {"agree": 6, "disagree": 0}, "on_each_pair's_order": {"agree": 9, "disagree": 0, "too_close_to_tell": 6}, "mean_difference": 0.00333, "mean_absolute_difference_as_percent_of_the_mean_size": 0.5, "mean_absolute_difference_in_changes_between_members_as_percent_of_their_mean_size": 1.6}, "BEEF-vdW against rev-vdW-DF2": {"on_each_member's_sign": {"agree": 6, "disagree": 0}, "on_each_pair's_order": {"agree": 9, "disagree": 0, "too_close_to_tell": 6}, "mean_difference": 0.0967, "mean_absolute_difference_as_percent_of_the_mean_size": 6.6, "mean_absolute_difference_in_changes_between_members_as_percent_of_their_mean_size": 8.2}}}]}